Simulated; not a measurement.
{"material": "Ruddlesden–Popper Sr₃Ti₂O₇, stress-free", "wanted": "its energy against competing phases", "series": ["Ruddlesden–Popper Srₙ₊₁TiₙO₃ₙ₊₁, stress-free: n changes", "Ruddlesden–Popper A₃Ti₂O₇, stress-free: A changes", "Ruddlesden–Popper Sr₃M₂O₇, stress-free: M changes"], "method": "Plane-wave PAW DFT in VASP 6.6.1 (a patched build, r10), at 0 K and without spin, in a neutral periodic cell, Sr₆Ti₄O₁₄. It has a cutoff of 600 eV, mostly the GW potentials, a correction for Pulay stress, and 16 k-points, moved a quarter of a step off Γ. The learned potential PET-MAD searched for distortions from 34 shaken starts, and PBEsol relaxed its lowest minimum. Each functional relaxed the atoms and the lattice itself, and went on downhill wherever a vibration at Γ was unstable, alone or with a strain, whose stiffness was taken from the learned potential. So only distortions with this cell's period were tried. Each other phase has its own search and relaxations, in a cell and on a k-mesh of its own. HSE06's energies are for the r²SCAN+rVV10 structures, as PBEsol's on a fine k-mesh plus the hybrid's change from it on a coarse one.", "definitions": "A formula unit is that of the undoped host, Sr₃Ti₂O₇, with its share of any added or missing atoms. Energies have no zero-point or thermal part, and no surfaces. A cell's framework is the bonds of the cations on Ti's sites, up to 1.3 times each one's mean length. The cell counts as its phase while it keeps most of the ideal framework's bonds, gains few others, and keeps roughly its shape, so it may be tilted, distorted, or rebuilt around a dopant. Coordinations are Hoppe's effective ones. Other compounds of these elements, which weren't tried, may lie lower.", "known_errors": ["These energies have no check against measurements for such oxides.", "In four cases, finer k-meshes moved these energies by up to 1.5 meV per formula unit (6% of that difference), and HSE06's by up to 4 meV (1% of that one).", "The learned potential slightly favours polar forms. Of the first 135 cells that were searched again from another seed, two ended lower, by 1 and 4 meV per formula unit. "], "a_formula_unit_could_split_into": {"perovskite SrTiO₃": 2.0, "rock-salt SrO": 1.0}, "its energy over the compounds into which it could split, in meV per formula unit": {"r²SCAN+rVV10": -234.1, "PBEsol": -241.8, "LDA": -231.1, "HSE06": -256.5, "methods_agree_on_the_sign": "yes"}, "each_phase_in_r²SCAN+rVV10": {"Ruddlesden–Popper": {"space_group": "I4/mmm", "a_b_c_A": [3.891, 3.891, 20.293], "volume_per_formula_unit_A3": 153.58, "mean_bond_A_and_coordination": {"Sr": [2.689, 9.8], "Ti": [1.952, 6.0]}, "framework's_bonds": {"ideal": 24, "lost": 0, "new": 0}, "largest_shift_from_an_ideal_site_A": 0.05, "HSE06_gap_eV": 3.47}, "perovskite SrTiO₃": {"space_group": "Cc", "a_b_c_A": [3.899, 3.899, 3.894], "volume_per_formula_unit_A3": 59.2, "mean_bond_A_and_coordination": {"Sr": [2.743, 11.7], "Ti": [1.949, 5.9]}, "framework's_bonds": {"ideal": 24, "lost": 0, "new": 0}, "largest_shift_from_an_ideal_site_A": 0.13, "HSE06_gap_eV": 3.49}, "rock-salt SrO": {"space_group": "Fm-3m", "a_b_c_A": [5.142, 5.142, 5.142], "volume_per_formula_unit_A3": 33.99, "mean_bond_A_and_coordination": {"Sr": [2.571, 6.0]}, "framework's_bonds": {"ideal": 48, "lost": 0, "new": 0}, "largest_shift_from_an_ideal_site_A": 0.0, "HSE06_gap_eV": 4.81}}, "run_times": ["a search with the learned potential PET-MAD, 3 runs (16 to 24 atoms): 47 to 157 s each on 16 vCPUs (AMD EPYC).", "PBEsol permittivity and Born charges by perturbation theory in Quantum ESPRESSO (24 atoms): 2,465 s on 16 vCPUs (AMD EPYC).", "PBEsol forces on displaced atoms in Quantum ESPRESSO, 3 runs (24 atoms): 424 to 701 s each on 16 vCPUs (AMD EPYC, Intel Xeon)."]}